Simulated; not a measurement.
{"series": "The ideal strength of fluorite-type crystals in tension along [2 1 0]", "what_changes": "the crystal", "about": "These values are gathered from the members' own records, and the series may have further members that aren't given here. A pair of members is compared in the methods that have both. The methods disagree on it if two put it in opposite orders, each by more than any stated margin, and it's otherwise too close to tell if one is within that margin. Signs are counted likewise. A percentage is null where the mean size is within the margin. Agreement between methods doesn't show that they're right.", "quantities": [{"quantity": "the peak stress, in GPa", "methods_and_checks": ["The ideal strength is the first peak of the true stress against the engineering strain, along a path that keeps the cell's periodicity and the symmetry that the load leaves. It is an upper bound for a crystal with no defects, and real ones usually fail far below it. Each functional followed its own path in VASP 6.6.1 (a patched build). On the cases calculated so far, the main method missed its check against published measurements, most of them taken from abstracts or at second hand: the limit in tension should be at least the strength of the best whiskers, nanowires and sheets, and was 2.4 times that at the median of 31 axes. But it was over 10% below in 5, mostly fcc metals along [1 1 0], whose measurements are themselves doubtful. Over all, the order was right in 84% of the pairs whose measurements differ by over 30%."], "members": [{"member": "fluorite-type CoSi2", "note": "In r²SCAN the path becomes unstable at about 11.0% strain and 16.3 GPa, which is 49% of its highest stress, by a soft phonon at q = (0.5, -0.5, 0.5). Beyond that the crystal would leave this path. It may fail there, or turn into a less symmetric form that carries more, which wasn't followed.", "r2SCAN": 33.2, "PBEsol": 32.6, "RPBE": 27.6}, {"member": "fluorite-type PtAl2", "note": "In r²SCAN the path becomes unstable at about 8.3% strain and 9.46 GPa, which is 34% of its highest stress, by a long elastic wave that runs along about (1, 0, 0) in x, y and z and moves the atoms along (0, -0.9, 0.5). Beyond that the crystal would leave this path. It may fail there, or turn into a less symmetric form that carries more, which wasn't followed.", "r2SCAN": 27.6, "PBEsol": 26.5, "RPBE": 22.7}], "agreement": {"margin": 0.2, "all methods": {"on_each_member's_sign": {"agree": 2, "disagree": 0}, "on_each_pair's_order": {"agree": 1, "disagree": 0}}, "PBEsol against r2SCAN": {"on_each_member's_sign": {"agree": 2, "disagree": 0}, "on_each_pair's_order": {"agree": 1, "disagree": 0}, "mean_difference": -0.85, "mean_absolute_difference_as_percent_of_the_mean_size": 2.8, "mean_absolute_difference_in_changes_between_members_as_percent_of_their_mean_size": 8.9}, "RPBE against r2SCAN": {"on_each_member's_sign": {"agree": 2, "disagree": 0}, "on_each_pair's_order": {"agree": 1, "disagree": 0}, "mean_difference": -5.25, "mean_absolute_difference_as_percent_of_the_mean_size": 17.3, "mean_absolute_difference_in_changes_between_members_as_percent_of_their_mean_size": 12.5}}}, {"quantity": "the strain at the peak, in per cent", "methods_and_checks": ["The ideal strength is the first peak of the true stress against the engineering strain, along a path that keeps the cell's periodicity and the symmetry that the load leaves. It is an upper bound for a crystal with no defects, and real ones usually fail far below it. Each functional followed its own path in VASP 6.6.1 (a patched build). On the cases calculated so far, the main method missed its check against published measurements, most of them taken from abstracts or at second hand: the limit in tension should be at least the strength of the best whiskers, nanowires and sheets, and was 2.4 times that at the median of 31 axes. But it was over 10% below in 5, mostly fcc metals along [1 1 0], whose measurements are themselves doubtful. Over all, the order was right in 84% of the pairs whose measurements differ by over 30%."], "members": [{"member": "fluorite-type CoSi2", "note": "In r²SCAN the path becomes unstable at about 11.0% strain and 16.3 GPa, which is 49% of its highest stress, by a soft phonon at q = (0.5, -0.5, 0.5). Beyond that the crystal would leave this path. It may fail there, or turn into a less symmetric form that carries more, which wasn't followed.", "r2SCAN": 35.0, "PBEsol": 32.5, "RPBE": 32.5}, {"member": "fluorite-type PtAl2", "note": "In r²SCAN the path becomes unstable at about 8.3% strain and 9.46 GPa, which is 34% of its highest stress, by a long elastic wave that runs along about (1, 0, 0) in x, y and z and moves the atoms along (0, -0.9, 0.5). Beyond that the crystal would leave this path. It may fail there, or turn into a less symmetric form that carries more, which wasn't followed.", "r2SCAN": 32.5, "PBEsol": 32.5, "RPBE": 32.5}], "agreement": {"margin": 2.0, "all methods": {"on_each_member's_sign": {"agree": 2, "disagree": 0}, "on_each_pair's_order": {"agree": 0, "disagree": 0, "too_close_to_tell": 1}}, "PBEsol against r2SCAN": {"on_each_member's_sign": {"agree": 2, "disagree": 0}, "on_each_pair's_order": {"agree": 0, "disagree": 0, "too_close_to_tell": 1}, "mean_difference": -1.25, "mean_absolute_difference_as_percent_of_the_mean_size": 3.7, "mean_absolute_difference_in_changes_between_members_as_percent_of_their_mean_size": 100.0}, "RPBE against r2SCAN": {"on_each_member's_sign": {"agree": 2, "disagree": 0}, "on_each_pair's_order": {"agree": 0, "disagree": 0, "too_close_to_tell": 1}, "mean_difference": -1.25, "mean_absolute_difference_as_percent_of_the_mean_size": 3.7, "mean_absolute_difference_in_changes_between_members_as_percent_of_their_mean_size": 100.0}}}]}